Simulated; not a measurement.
{"formula": "KAgS2O7", "space_group": "P-1", "property": "effective masses", "method": {"name": "r²SCAN without spin–orbit coupling or phonons, as the bare bands' conductivity masses, averaged over each edge's carriers at 300 K", "program": "The DFT code and BoltzTraP2 26.3.1", "known_error": "We have no test on bands as narrow as its holes', whose masses depend strongly on the functional, and whose real carriers often hop as small polarons, while in our tests the electrons' masses of 12 semiconductors were 8% off HSE06's."}, "notes": ["A carrier's mass is the harmonic mean over directions.", "The distance to the next band is the least at one k-point, among the states within 0.1 eV of the edge.", "Values are capped at 50 mₑ. A heavier mass is only rough, and the interpolation's noise can make it far too light.", "Coordinates of k are in the reciprocal axes of the conventional cell.", "The remaining notes are on the crystal's structure and ground state.", "r²SCAN puts Cu's and Ag's filled d levels too high, so such a compound's gap is typically 0.8 to 1.5 eV too narrow, and can close."], "structure": {"cell": {"a": 6.049, "b": 7.298, "c": 7.278, "alpha": 98.74, "beta": 90.51, "gamma": 97.18}, "sites": [["K", "2i", 0.2071, 0.2812, 0.4386], ["Ag", "2i", 0.191, 0.1358, 0.9212], ["S", "2i", 0.2808, 0.6625, 0.8924], ["S", "2i", 0.2999, 0.7792, 0.3007], ["O", "2i", 0.1067, 0.7799, 0.8687], ["O", "2i", 0.134, 0.9059, 0.2873], ["O", "2i", 0.2341, 0.4738, 0.7962], ["O", "2i", 0.2694, 0.6244, 0.1093], ["O", "2i", 0.2529, 0.6578, 0.4386], ["O", "2i", 0.4728, 0.1294, 0.6925], ["O", "2i", 0.5029, 0.7553, 0.8687]], "relaxed_in": "r²SCAN", "starting_structure": "a guess, made by putting other elements into another crystal's structure, and relaxing or resizing it with learned potentials"}, "values": {"electron_mass_mₑ": 0.65, "electron_masses_by_direction_mₑ": {"at 3° from a": 0.47, "at 10° from b": 0.63, "normal to the ab plane": 1.1}, "electron_density_of_states_mass_mₑ": 0.68, "effective_density_of_conduction_states_at_300_K_per_cm3": 1.4e+19, "conduction_bottom_at": "Γ", "distance_to_the_next_conduction_band_eV": 1.88, "hole_mass_mₑ": 3.3, "hole_masses_by_direction_mₑ": {"along a": 1.1, "at 15° from c": "over 50", "at 15° from the normal to the ac plane": "over 50"}, "hole_density_of_states_mass_mₑ": 12, "effective_density_of_valence_states_at_300_K_per_cm3": 1.1e+21, "valence_top_at": "zone-boundary point k = (0, 0.5, 0)", "distance_to_the_next_valence_band_eV": 0.0}, "ground_state": {"method": "r²SCAN", "program": "dft", "energy_above_hull_meV_per_atom": 0, "magnetic_order": "none"}, "notes_on_the_results": {"notes": ["The valence band comes within 0.02 eV of its top at Γ too.", "Holes, whose edge lies at the zone-boundary point k = (0, 0.5, 0): 1.11 mₑ along a, 350 at 15° from c and 730 at 15° from the normal to the ac plane, with a harmonic mean of 3.30. Their band comes within 0.02 eV of that edge at Γ, where the gap counts as direct. Their density-of-states mass, with all bands and valleys, is 12.3 mₑ. At the edge's own wavevector, the next band lies 0.04 eV lower. Among the states within 0.1 eV of the edge, that vertical distance falls to zero."]}, "run_times": {"this_property": ["r²SCAN single point with band energies, 5 runs (22 atoms, 36 k-points): from 7 s (bands at 91 k-points) to 31 s (bands at 320 k-points) on 16 vCPUs, summing to 1.7 min.", "BoltzTraP2, band interpolation and Boltzmann transport (22 atoms, 4 bands, 626 irreducible k-points): 6 s on 4 vCPUs (Intel Xeon).", "Together these used 27 vCPU-minutes."]}}